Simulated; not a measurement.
{"formula": "Ba2GdBiO6", "space_group": "C2/m", "property": "Bader charges", "method": {"name": "r²SCAN, with Bader's analysis of the density", "program": "our DFT code", "known_error": "In our tests on over 100 crystals, our DFT code's and VASP's mean charges of an element differed by 0.01 e in the median, and by about 0.3 e at most, in perchlorates, where our DFT code's match a calculation with all the electrons."}, "notes": ["A Bader charge is not an oxidation state: in a salt it's usually smaller, and in an alloy it also counts how the atoms share the space.", "Our own script averages the atoms' charges, and gives any maximum of the density on a bond between two like atoms of a non-metal or metalloid to those atoms.", "The values leave out spin–orbit coupling.", "The remaining notes are on the crystal's structure and ground state.", "The gap in r²SCAN is typically 20 to 30% too narrow, by our tests.", "r²SCAN can choose the wrong magnetic order, or give one to a crystal that really has none."], "caution": "The crystal's structure or ground state is in some doubt; see the notes after the results.", "structure": {"cell": {"a": 10.566, "b": 6.105, "c": 6.147, "beta": 125.36}, "sites": [["Ba", "4i", 0.249, 0, 0.7449], ["Gd", "2a", 0, 0, 0], ["Bi", "2d", 0, 0.5, 0.5], ["O", "4i", 0.2597, 0, 0.1996], ["O", "8j", 0.0322, 0.2578, 0.2926]], "relaxed_in": "r²SCAN", "starting_structure": "a guess, made by putting other elements into another crystal's structure, and relaxing or resizing it with learned potentials"}, "values": {"mean_charges_e": {"Ba": 1.59, "Gd": 2.13, "Bi": 2.59, "O": -1.32}, "mean_basin_volumes_Å3": {"Ba": 23.7, "Gd": 13.9, "Bi": 12.2, "O": 14.7}}, "ground_state": {"method": "r²SCAN", "program": "our DFT code", "energy_above_hull_meV_per_atom": 0, "magnetic_order": "antiferromagnetic", "kind_of_order_is_decided_in_this_method": false}, "notes_on_the_results": {"notes": ["The remaining notes are on the crystal's structure and ground state.", "The magnetic order is undecided, since the lowest states are too close to rank with confidence.", "The gap depends on the order: in r²SCAN and on the same k-points, another state, with a net moment of 7.0 μB per formula unit, has a gap that is 0.24 eV narrower."]}, "run_times": {"this_property": ["Our DFT code, r²SCAN single point with Bader charges (20 atoms, 108 k-points, spin-polarised): 54 s on 16 vCPUs (Intel Xeon)."]}}